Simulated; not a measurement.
{"series": "Adsorption of N2H4 on monoclinic HfO₂(-111)", "what_changes": "how the surface is ended", "about": "These values are gathered from the members' own records, and the series may have further members that aren't given here. A pair of members is compared in the methods that have both. The methods disagree on it if two put it in opposite orders, each by more than any stated margin, and it's otherwise too close to tell if one is within that margin. Signs are counted likewise. A percentage is null where the mean size is within the margin. Agreement between methods doesn't show that they're right.", "quantities": [{"quantity": "adsorption energy, in eV", "methods_and_checks": ["Plane-wave PAW DFT, with one adsorbate in a periodic slab's cell. A learned potential proposed the poses, r²SCAN+rVV10 relaxed the best, and the other functionals took its lowest structure, which they relaxed again on metals and left as it was elsewhere, so another form may be lower in them. Each value is for the lowest structure found in which the adsorbate stays whole, counted from the clean slab and the free adsorbate, and is negative for binding. A member that reacted in every start, or in effect in its lowest structure, is missing. Reactions weren't searched for and no barrier was calculated, so a member with no remark on a lower product may be only metastable too. Members can also differ in their cell, as each one's coverage shows, and unlike surfaces in their slab's thickness and in how fully they're ended."], "members": [{"member": "bare monoclinic HfO₂(-111)", "note": "0.8 per nm²; N bonded to the surface's Hf at 2.44 Å, hydrogen-bonded", "r²SCAN+rVV10": -2.09, "rev-vdW-DF2": -1.88, "RPBE-D3": -1.71, "HSE06-D3": -1.97, "ωB97M-V": -2.09}, {"member": "chlorinated monoclinic HfO₂(-111), with 2.3 terminal Cl and 6.9 bridging Cl per nm²", "note": "0.8 per nm²; N bonded to the surface's Hf at 2.61 Å, hydrogen-bonded; its class is unchecked against measurements", "r²SCAN+rVV10": -0.77, "rev-vdW-DF2": -0.67, "RPBE-D3": -0.61, "HSE06-D3": -0.72, "ωB97M-V": -0.72}, {"member": "fluorinated monoclinic HfO₂(-111), with 18.3 F per nm²", "note": "0.8 per nm²; N bonded to the surface's Hf at 2.42 Å, hydrogen-bonded, with 1 Hf–F bond of the slab opened; counted from a metastable form of the clean slab; its class is unchecked against measurements", "r²SCAN+rVV10": -1.7, "rev-vdW-DF2": -1.48, "RPBE-D3": -1.3, "HSE06-D3": -1.63, "ωB97M-V": -1.66}, {"member": "hydroxylated monoclinic HfO₂(-111), with 2.3 terminal OH and 2.3 bridging OH per nm²", "note": "0.8 per nm²; N bonded to the surface's Hf at 2.35 Å, hydrogen-bonded; its class is unchecked against measurements", "r²SCAN+rVV10": -1.75, "rev-vdW-DF2": -1.59, "RPBE-D3": -1.53, "HSE06-D3": -1.71, "ωB97M-V": -1.75}, {"member": "hydroxylated monoclinic HfO₂(-111), with 2.3 terminal OH, 2.3 bridging OH and 2.3 H₂O per nm²", "note": "0.8 per nm²; N bonded to the surface's Hf at 2.36 Å, hydrogen-bonded; its class is unchecked against measurements", "r²SCAN+rVV10": -1.52, "rev-vdW-DF2": -1.34, "RPBE-D3": -1.26, "HSE06-D3": -1.45, "ωB97M-V": -1.49}], "agreement": {"margin": 0.05, "all methods": {"on_each_member's_sign": {"agree": 5, "disagree": 0}, "on_each_pair's_order": {"agree": 8, "disagree": 0, "too_close_to_tell": 2}}, "rev-vdW-DF2 against r²SCAN+rVV10": {"on_each_member's_sign": {"agree": 5, "disagree": 0}, "on_each_pair's_order": {"agree": 9, "disagree": 0, "too_close_to_tell": 1}, "mean_difference": 0.174, "mean_absolute_difference_as_percent_of_the_mean_size": 11.1, "mean_absolute_difference_in_changes_between_members_as_percent_of_their_mean_size": 10.1}, "RPBE-D3 against r²SCAN+rVV10": {"on_each_member's_sign": {"agree": 5, "disagree": 0}, "on_each_pair's_order": {"agree": 8, "disagree": 0, "too_close_to_tell": 2}, "mean_difference": 0.284, "mean_absolute_difference_as_percent_of_the_mean_size": 18.1, "mean_absolute_difference_in_changes_between_members_as_percent_of_their_mean_size": 22.3}, "HSE06-D3 against r²SCAN+rVV10": {"on_each_member's_sign": {"agree": 5, "disagree": 0}, "on_each_pair's_order": {"agree": 9, "disagree": 0, "too_close_to_tell": 1}, "mean_difference": 0.07, "mean_absolute_difference_as_percent_of_the_mean_size": 4.5, "mean_absolute_difference_in_changes_between_members_as_percent_of_their_mean_size": 6.3}, "ωB97M-V against r²SCAN+rVV10": {"on_each_member's_sign": {"agree": 5, "disagree": 0}, "on_each_pair's_order": {"agree": 9, "disagree": 0, "too_close_to_tell": 1}, "mean_difference": 0.024, "mean_absolute_difference_as_percent_of_the_mean_size": 1.5, "mean_absolute_difference_in_changes_between_members_as_percent_of_their_mean_size": 4.9}}}]}